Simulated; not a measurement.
{"material": "F-43m GaN(111)A on 4H SiC(0001)B", "family": "junctions of semiconductors and insulators", "design": {"substrate": "SiC 4H", "film": "GaN F-43m", "fit": 1}, "method": "One abrupt interface between two stoichiometric slabs in vacuum, at 0 K, with the film strained to the substrate. Indices are on the axes of each space group's standard setting. Each crystal was relaxed beforehand in r²SCAN+rVV10 in VASP. The learned potential PET-MAD ranked its faces and endings, and with D3 chose the arrangement, and but for magnetic metals and some other magnets set the film's thinning and inner displacements and each slab's far face, which DFT holds as they are. r²SCAN+rVV10 in our DFT code (PAW, 480 eV, dipole correction) relaxed up to 6 Å on each side of the interface, and the same atoms of each slab alone, for up to three pairs of endings. The values are those of the pair whose joined cell has the lowest energy in that DFT, once their unlike far faces are allowed for. The joined cells have the same atoms, and what one far face costs more than another is taken from single points of the same method, on slabs as wide as one repeat of the ending, which have those far faces, as the potential relaxed them, under the same top. Band edges are those of the unstrained bulk crystals in HSE06, plus any spin–orbit shift, lined up by the atoms' potentials in each slab's middle, and followed to the interface along any field there. The spin–orbit shifts of GaN are from r²SCAN in VASP.", "check_against_measurements": {"summary": "The valence offsets were compared with published measurements on 103 pairs, whatever face was measured, and the conduction offsets on 40, many of them derived from measured gaps. They were 0.91 and 0.93 eV off (root mean square). Half of the valence offsets were within 0.38 eV, but 19 missed by over 1 eV, and the worst by 3.9 eV. Sorted afterwards, those with a face that is said to be made neutral by a partly filled plane, or with a warning of a field, did no better than predicting no change, and those with a gap of over 6 eV were about 1.2 eV off. The work and the dipole are unchecked. About a fifth of the library was added after this comparison: most of its magnets, ordered alloys and semimetals, every crystal of over 24 atoms, and those with Pr, Nd or a noble gas.", "properties": {"valence offset": {"bar": "missed, with a mean error in a change of 0.92 eV, against a bar of 0.35 and 1.76 for predicting no change", "least_change_taken_as_resolved": "0.95 eV"}, "conduction offset": {"bar": "missed, with a mean error in a change of 0.70 eV, against a bar of 0.35 and 1.42 for predicting no change", "least_change_taken_as_resolved": "0.95 eV"}}}, "known_limit": "Our DFT code often warns that a k-mesh, which is shifted off Γ, lacks the crystal's symmetry. For 107 bulk crystals with that warning, the HSE06 gaps were within 0.1 eV of VASP's. Its effect on the slabs is untested.", "warnings": ["Nothing tests how far the two crystals would react in time, or whether this interface could be grown. Other faces, endings or oxygen contents can give very different values."], "caution": "Some of these results are doubtful; see the notes after them.", "substrate": {"formula": "SiC", "space_group": "P6_3mc (4H)", "lattice_lengths_A": [3.074, 3.074, 10.063], "face": "(0001)B", "cells_in_the_ending": 4, "outer_planes_before_relaxing": "Si, C₄ at 1.9 Å, Si₄ at 2.5 Å", "on_the_relaxed_bare_face": "each element's outermost atom lies at a depth of 0.0 Å for Si and 0.9 Å for C", "hse06_gap_eV": 3.14, "r2scan_rvv10_gap_without_spin_orbit_coupling_eV": 2.57, "spin_orbit_coupling_included": false, "bare_ionisation_energy_eV": 5.88, "bare_electron_affinity_eV": 2.74}, "film": {"formula": "GaN", "space_group": "F-43m", "lattice_lengths_A": [4.497, 4.497, 4.497], "face": "(111)A", "cells_in_the_ending": 4, "outer_planes_before_relaxing": "Ga₃, N₄ at 0.6 Å, Ga₄ at 2.6 Å", "on_the_relaxed_bare_face": "each element's outermost atom lies at a depth of 0.0 Å for Ga and 0.3 Å for N", "note": "The lattice lengths are the unstrained crystal's, and the bare levels the strained film's.", "hse06_gap_eV": 3.0, "r2scan_rvv10_gap_without_spin_orbit_coupling_eV": 2.14, "spin_orbit_coupling_included": true, "bare_ionisation_energy_eV": 5.16, "bare_electron_affinity_eV": 2.15}, "fit": "4 cells of GaN(111)A on 4 of SiC(0001)B, in 32.7 Å² and 152 atoms; the film is strained by −3.3% and −3.3% in the plane and +1.5% along its normal", "values": {"valence_offset_eV": -1.08, "conduction_offset_eV": -1.22, "work_of_separation_J_per_m2": 6.98, "shortest_distance_across_A": 1.78, "interface_dipole_eV": -1.81, "alignment": "staggered (type II), with the lower conduction edge in GaN and the higher valence edge in SiC"}, "standard_errors": {"work_of_separation_J_per_m2": 0.01, "valence_offset_eV": 0.23, "conduction_offset_eV": 0.23, "interface_dipole_eV": 0.23}, "definitions": {"valence_offset_eV": "The film's valence edge less the substrate's.", "conduction_offset_eV": "The film's conduction edge less the substrate's.", "work_of_separation_J_per_m2": "The energy to part the interface into two relaxed slabs, with the film still strained.", "shortest_distance_across_A": "The shortest distance between an atom of the substrate and one of the film.", "interface_dipole_eV": "How far joining raises the film's levels against the substrate's, from where a common vacuum level puts them.", "standard_errors": "Rough allowances for tied endings, a field in a slab, charge in r²SCAN's bands or a semimetal's gap on the k-mesh. They aren't statistical, and leave out the method's own error."}, "search": ["the learned potential PET-MAD, with D3's dispersion, relaxed 96 placings of 6 pairs of endings, and has a work of separation of 7.11 J/m² for this one", "SiC(0001)B is made neutral by a partly filled outer plane, and ends, before relaxing and in 4 cells of its face, in Si, C₄ at 1.9 Å, Si₄ at 2.5 Å", "GaN(111)A is made neutral by a partly filled outer plane, and ends, before relaxing and in 4 cells of its face, in Ga₃, N₄ at 0.6 Å, Ga₄ at 2.6 Å"], "other_endings": ["in the same DFT with SiC ending in another arrangement of the same planes, which ranks 0.00 J/m² behind: valence offset −1.14 eV, conduction offset −1.28 eV, dipole −1.75 eV and work of separation 6.95 J/m², with a bare ionisation energy of 5.77 eV for SiC and N–Si nearest across (its joined cell's furthest atom, of N, moved 0.12 Å; less sure, for a field in a slab, next to no gap in the joined cell, states deep in a bare slab's gap and a rearranged bare slab)", "in the same DFT with SiC ending in C₃, Si₄ at 0.6 Å, C₄ at 2.5 Å and GaN ending in N, Ga₄ at 1.9 Å, N₄ at 2.6 Å, which ranks 0.22 J/m² behind: valence offset −0.17 eV, conduction offset −0.30 eV, dipole −0.08 eV and work of separation 7.30 J/m², with a bare ionisation energy of 7.66 eV for SiC, a bare ionisation energy of 7.74 eV for GaN and N–Si nearest across (its joined cell's furthest atom, of N, moved 0.13 Å; less sure, for a field in a slab, states deep in a bare slab's gap and a rearranged bare slab)", "another pair of endings ties with the first in this ranking, so its values could have come first"], "bonding": "shortest distance across 1.78 Å (N–Si, the film's atom first); contacts within 1.17 times their covalent radii and 0.7 Å of both atoms' shortest: N–Si 9.2 per nm² at 1.78 Å, Ga–C 9.2 per nm² at 1.96 Å", "structure": {"cell_A": [[6.148, 0.0, 0.0], [3.074, 5.324, 0.0], [0.0, 0.0, 64.0]], "symbols": "Si Si Si C C C C Si Si Si Si C C C C Si Si Si Si C C C C Si Si Si Si C C C C Si Si Si Si C C C C Si Si Si Si C C C C Si Si Si Si C C C C Si Si Si Si C C C C Si Si Si Si C C C C Si Si Si Si C C C C Si Ga N N N N Ga Ga Ga Ga N N N N Ga Ga Ga Ga N N N N Ga Ga Ga Ga N N N N Ga Ga Ga Ga N N N N Ga Ga Ga Ga N N N N Ga Ga Ga Ga N N N N Ga Ga Ga Ga N N N N Ga Ga Ga Ga N N N N Ga Ga Ga", "substrate_atoms": 80, "positions_from_the_learned_potential_A": [[4.57, 0.91, 7.73], [1.57, 0.91, 7.73], [3.07, 3.5, 7.73], [9.22, 5.32, 7.98], [1.56, 2.65, 8.02], [3.07, 0.03, 8.02], [4.59, 2.65, 8.02], [6.15, 0.0, 9.99], [7.68, 2.67, 9.9], [6.15, 5.32, 9.9], [4.62, 2.67, 9.9], [7.68, 4.44, 10.53], [6.15, 1.78, 10.53], [4.61, 4.43, 10.53], [3.07, 1.77, 10.55], [7.68, 4.44, 12.44], [6.15, 1.77, 12.44], [4.61, 4.44, 12.44], [3.07, 1.77, 12.44], [0.0, 0.0, 13.07], [7.68, 2.66, 13.07], [6.15, 5.32, 13.07], [4.61, 2.66, 13.07], [0.0, 0.0, 14.96], [7.68, 2.66, 14.96], [6.15, 5.32, 14.96], [4.61, 2.66, 14.96], [4.61, 0.89, 15.58], [6.15, 3.55, 15.58], [1.54, 0.89, 15.58], [3.07, 3.55, 15.58], [4.61, 0.89, 17.47], [6.15, 3.55, 17.47], [1.54, 0.89, 17.47], [3.07, 3.55, 17.47], [0.0, 0.0, 18.1], [7.68, 2.66, 18.1], [6.15, 5.32, 18.1], [4.61, 2.66, 18.1], [0.0, 0.0, 19.99], [7.68, 2.66, 19.99], [6.15, 5.32, 19.99], [4.61, 2.66, 19.99], [7.68, 4.44, 20.61], [6.15, 1.77, 20.61], [4.61, 4.44, 20.61], [3.07, 1.77, 20.61], [7.68, 4.44, 22.5], [6.15, 1.77, 22.5], [4.61, 4.44, 22.5], [3.07, 1.77, 22.5], [0.0, 0.0, 23.13], [7.68, 2.66, 23.13], [6.15, 5.32, 23.13], [4.61, 2.66, 23.13], [0.0, 0.0, 25.02], [7.68, 2.66, 25.02], [6.15, 5.32, 25.02], [4.61, 2.66, 25.02], [4.61, 0.89, 25.64], [6.15, 3.55, 25.64], [1.54, 0.89, 25.64], [3.07, 3.55, 25.64], [4.61, 0.89, 27.53], [6.15, 3.55, 27.55], [1.54, 0.89, 27.53], [3.07, 3.55, 27.53], [3.07, 5.32, 28.14], [1.54, 2.66, 28.16], [3.07, 0.01, 28.16], [4.6, 2.66, 28.16], [3.07, 5.32, 30.03], [7.68, 2.66, 30.06], [6.15, 5.32, 30.06], [4.61, 2.66, 30.06], [7.69, 4.44, 30.63], [6.15, 1.77, 30.63], [4.61, 4.43, 30.62], [3.07, 1.77, 30.76], [3.07, 1.77, 32.65], [6.21, 1.8, 56.27], [6.15, 1.77, 54.34], [3.07, 1.78, 54.29], [7.69, 4.43, 54.29], [4.61, 4.43, 54.29], [3.08, 5.3, 53.72], [6.15, 5.32, 53.79], [1.56, 2.68, 53.71], [4.59, 2.67, 53.72], [6.15, 0.01, 51.72], [3.08, 0.0, 51.73], [7.68, 2.66, 51.72], [4.62, 2.66, 51.72], [3.08, 3.55, 51.07], [6.15, 3.56, 51.07], [1.55, 0.88, 51.07], [4.61, 0.89, 51.07], [3.08, 3.55, 49.12], [6.15, 3.55, 49.12], [1.54, 0.89, 49.12], [4.61, 0.89, 49.12], [3.08, 1.78, 48.42], [6.15, 1.78, 48.42], [4.61, 4.44, 48.42], [7.69, 4.44, 48.42], [3.08, 1.78, 46.48], [6.15, 1.78, 46.48], [4.61, 4.44, 46.48], [7.69, 4.44, 46.48], [3.08, 0.0, 45.78], [0.0, 0.0, 45.78], [4.61, 2.66, 45.78], [1.54, 2.66, 45.78], [3.08, 0.0, 43.85], [0.0, 0.0, 43.85], [4.61, 2.66, 43.85], [1.54, 2.66, 43.85], [6.15, 3.55, 43.15], [3.08, 3.55, 43.15], [4.61, 0.89, 43.15], [1.54, 0.89, 43.15], [6.15, 3.55, 41.21], [3.08, 3.55, 41.21], [4.61, 0.89, 41.21], [1.54, 0.89, 41.21], [6.15, 1.78, 40.51], [3.08, 1.78, 40.51], [7.69, 4.44, 40.51], [4.61, 4.44, 40.51], [6.15, 1.78, 38.58], [3.08, 1.78, 38.58], [7.69, 4.44, 38.58], [4.61, 4.44, 38.58], [0.0, 0.0, 37.88], [3.08, 0.0, 37.88], [1.54, 2.66, 37.88], [4.61, 2.66, 37.88], [3.07, 5.32, 35.9], [3.07, 0.0, 35.95], [1.54, 2.66, 35.94], [4.61, 2.66, 35.94], [3.07, 3.53, 35.26], [6.15, 3.55, 35.27], [1.55, 0.89, 35.26], [4.6, 0.89, 35.26], [3.07, 3.43, 33.29], [6.15, 3.55, 33.36], [1.63, 0.94, 33.29], [4.51, 0.94, 33.29], [6.15, 1.79, 32.59], [4.63, 4.42, 32.59], [7.67, 4.42, 32.59]], "relaxed_positions_A": [[4.57, 0.91, 7.73], [1.57, 0.91, 7.73], [3.07, 3.5, 7.73], [9.22, 5.32, 7.98], [1.56, 2.65, 8.02], [3.07, 0.03, 8.02], [4.59, 2.65, 8.02], [6.15, 0.0, 9.99], [7.68, 2.67, 9.9], [6.15, 5.32, 9.9], [4.62, 2.67, 9.9], [7.68, 4.44, 10.53], [6.15, 1.78, 10.53], [4.61, 4.43, 10.53], [3.07, 1.77, 10.55], [7.68, 4.44, 12.44], [6.15, 1.77, 12.44], [4.61, 4.44, 12.44], [3.07, 1.77, 12.44], [0.0, 0.0, 13.07], [7.68, 2.66, 13.07], [6.15, 5.32, 13.07], [4.61, 2.66, 13.07], [0.0, 0.0, 14.96], [7.68, 2.66, 14.96], [6.15, 5.32, 14.96], [4.61, 2.66, 14.96], [4.61, 0.89, 15.58], [6.15, 3.55, 15.58], [1.54, 0.89, 15.58], [3.07, 3.55, 15.58], [4.61, 0.89, 17.47], [6.15, 3.55, 17.47], [1.54, 0.89, 17.47], [3.07, 3.55, 17.47], [0.0, 0.0, 18.1], [7.68, 2.66, 18.1], [6.15, 5.32, 18.1], [4.61, 2.66, 18.1], [0.0, 0.0, 19.99], [7.68, 2.66, 19.99], [6.15, 5.32, 19.99], [4.61, 2.66, 19.99], [7.68, 4.44, 20.61], [6.15, 1.77, 20.61], [4.61, 4.44, 20.61], [3.07, 1.77, 20.61], [7.68, 4.44, 22.5], [6.15, 1.77, 22.5], [4.61, 4.44, 22.5], [3.07, 1.77, 22.5], [0.0, 0.0, 23.13], [7.68, 2.66, 23.13], [6.15, 5.32, 23.13], [4.61, 2.66, 23.13], [0.0, 0.0, 25.02], [7.68, 2.66, 25.02], [6.15, 5.32, 25.02], [4.61, 2.66, 25.02], [4.61, 0.89, 25.64], [6.15, 3.55, 25.64], [1.54, 0.89, 25.64], [3.07, 3.55, 25.64], [4.61, 0.89, 27.53], [6.15, 3.55, 27.55], [1.54, 0.89, 27.53], [3.07, 3.55, 27.53], [3.07, 5.32, 28.15], [1.55, 2.66, 28.17], [3.07, 0.01, 28.17], [4.6, 2.66, 28.17], [3.07, 5.32, 30.03], [7.68, 2.66, 30.06], [6.15, 5.32, 30.06], [4.61, 2.66, 30.06], [7.69, 4.44, 30.63], [6.15, 1.77, 30.63], [4.61, 4.44, 30.63], [3.07, 1.77, 30.77], [3.07, 1.77, 32.66], [6.21, 1.79, 56.29], [6.15, 1.77, 54.37], [3.07, 1.78, 54.31], [7.69, 4.43, 54.31], [4.61, 4.43, 54.31], [3.08, 5.29, 53.74], [6.15, 5.32, 53.81], [1.56, 2.67, 53.73], [4.59, 2.67, 53.74], [6.15, 0.0, 51.75], [3.08, -0.0, 51.75], [7.68, 2.66, 51.74], [4.62, 2.66, 51.75], [3.08, 3.55, 51.09], [6.15, 3.55, 51.09], [1.54, 0.88, 51.09], [4.61, 0.88, 51.09], [3.07, 3.55, 49.14], [6.15, 3.55, 49.14], [1.54, 0.89, 49.14], [4.61, 0.89, 49.14], [3.07, 1.77, 48.44], [6.15, 1.77, 48.44], [4.61, 4.44, 48.44], [7.69, 4.44, 48.44], [3.07, 1.77, 46.5], [6.15, 1.77, 46.5], [4.61, 4.44, 46.5], [7.69, 4.44, 46.5], [3.07, -0.0, 45.8], [0.0, -0.0, 45.8], [4.61, 2.66, 45.8], [1.54, 2.66, 45.8], [3.07, -0.0, 43.87], [0.0, -0.0, 43.87], [4.61, 2.66, 43.87], [1.54, 2.66, 43.87], [6.15, 3.55, 43.17], [3.07, 3.55, 43.17], [4.61, 0.89, 43.17], [1.54, 0.89, 43.17], [6.15, 3.55, 41.23], [3.07, 3.55, 41.23], [4.61, 0.89, 41.23], [1.54, 0.89, 41.23], [6.15, 1.77, 40.53], [3.07, 1.77, 40.53], [7.69, 4.44, 40.53], [4.61, 4.44, 40.53], [6.15, 1.77, 38.6], [3.07, 1.77, 38.6], [7.69, 4.44, 38.6], [4.61, 4.44, 38.6], [0.0, -0.0, 37.9], [3.07, -0.0, 37.9], [1.54, 2.66, 37.9], [4.61, 2.66, 37.9], [3.07, 5.32, 35.91], [3.07, -0.0, 35.97], [1.54, 2.66, 35.97], [4.61, 2.66, 35.97], [3.07, 3.53, 35.27], [6.15, 3.55, 35.28], [1.55, 0.89, 35.27], [4.6, 0.89, 35.27], [3.07, 3.43, 33.31], [6.15, 3.55, 33.37], [1.64, 0.94, 33.31], [4.51, 0.94, 33.31], [6.15, 1.8, 32.59], [4.63, 4.42, 32.59], [7.67, 4.42, 32.59]], "largest_force_eV_per_A": 0.032}, "notes_on_the_results": {"warnings": ["The slab of SiC carries a field, by which its levels are put 0.30 eV higher at the interface than in its middle. The values are less sure for that.", "Alone, the slab of SiC has states deep in its gap, as a face that isn't fully reconstructed does. Its bare levels, the dipole and the work may therefore be far from a real surface's, and so may the line-up where the crystals hardly bond.", "The slab of GaN carries a field, by which its levels are put 1.52 eV lower at the interface than in its middle. The values are less sure for that.", "Alone, the slab of GaN has states deep in its gap, as a face that isn't fully reconstructed does. Its bare levels, the dipole and the work may therefore be far from a real surface's, and so may the line-up where the crystals hardly bond.", "The joined cell has next to no gap in r²SCAN, so the offsets depend on how the states there are filled.", "Alone, the slab of SiC has rearranged, moving an atom of Si by 2.0 Å. Its bare levels are that slab's, and the work is measured against it.", "The comparison with measurements ranked the pairs of endings by their works of separation less the learned potential's costs of cutting their faces, and wasn't repeated with this ranking."]}, "run_times": ["structure search with the learned potential PET-MAD and D3 (152 atoms): 781 s on 16 vCPUs (AMD EPYC).", "r²SCAN+rVV10 potentials and edges of a bulk crystal in our DFT code, 2 runs (2 to 8 atoms): 6 to 9 s each on 16 vCPUs (AMD EPYC).", "HSE06 band edges of a bulk crystal in our DFT code, 2 runs (2 to 8 atoms): 4 to 6 s each on 16 vCPUs (AMD EPYC).", "r²SCAN+rVV10 relaxation of a slab in our DFT code, 8 runs (72 to 152 atoms): 76 to 302 s each on 16 vCPUs (AMD EPYC).", "r²SCAN+rVV10 single point of a slab in our DFT code, 8 runs (72 to 152 atoms): 29 to 161 s each on 16 vCPUs (AMD EPYC).", "r²SCAN+rVV10 single points of two or three slabs that differ in their far faces, for the ranking, in our DFT code, 3 runs (72 to 112 atoms): 283 to 455 s each on 16 vCPUs (Intel Xeon).", "HSE06 band edges of SiC, at listed points and over the zone, in our DFT code (8 atoms): 7 s on 16 vCPUs (AMD EPYC).", "HSE06 band edges of GaN, at listed points and over the zone, in our DFT code (2 atoms): 10 s on 16 vCPUs (Intel Xeon)."]}